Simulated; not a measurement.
{"series": "Adsorption of ethyl compounds, EtX, on bare monoclinic ZrO₂(-111), beyond DFT", "what_changes": "the head group X", "about": "These values are gathered from the members' own records, and the series may have further members that aren't given here. A pair of members is compared in the methods that have both. The methods disagree on it if two put it in opposite orders, each by more than any stated margin, and it's otherwise too close to tell if one is within that margin. Signs are counted likewise. A percentage is null where the mean size is within the margin. Agreement between methods doesn't show that they're right.", "quantities": [{"quantity": "adsorption energy, in eV", "methods_and_checks": ["Plane-wave PAW DFT, with one adsorbate in a periodic slab's cell. A learned potential proposed the poses, r²SCAN+rVV10 relaxed the best, and the other functionals took its lowest structure, which they relaxed again on metals and left as it was elsewhere, so another form may be lower in them. Each value is for the lowest structure found in which the adsorbate stays whole, counted from the clean slab and the free adsorbate, and is negative for binding. A member that reacted in every start, or in effect in its lowest structure, is missing. Reactions weren't searched for and no barrier was calculated, so a member with no remark on a lower product may be only metastable too. Members can also differ in their cell, as each one's coverage shows, and unlike surfaces in their slab's thickness and in how fully they're ended. The methods beyond DFT are single points on r²SCAN+rVV10's structures. The RPA takes the whole slab and PBEsol's orbitals, and rSE adds renormalised single excitations. A CCSD(T)-corrected value is RPA+rSE's on the slab, or failing that r²SCAN+rVV10's, plus CCSD(T)'s difference from it on a capped cluster."], "members": [{"member": "EtOH", "note": "0.8 per nm²; O bonded to the surface's Zr at 2.25 Å, hydrogen-bonded; in RPA+rSE its class is unchecked against measurements", "RPA+rSE": -1.48, "RPA": -1.29, "r²SCAN+rVV10": -1.5, "rev-vdW-DF2": -1.34, "RPBE-D3": -1.19, "HSE06-D3": -1.5, "ωB97M-V": -1.51}, {"member": "EtSH", "note": "0.8 per nm²; S bonded to the surface's Zr at 2.82 Å, hydrogen-bonded; in r²SCAN+rVV10 its class is unchecked against measurements; in RPA+rSE its class is unchecked against measurements", "RPA+rSE": -1.12, "RPA": -0.9, "r²SCAN+rVV10": -1.1, "rev-vdW-DF2": -0.98, "RPBE-D3": -0.95, "HSE06-D3": -1.2, "ωB97M-V": -1.08}], "agreement": {"margin": 0.05, "all methods": {"on_each_member's_sign": {"agree": 2, "disagree": 0}, "on_each_pair's_order": {"agree": 1, "disagree": 0}}, "RPA against RPA+rSE": {"on_each_member's_sign": {"agree": 2, "disagree": 0}, "on_each_pair's_order": {"agree": 1, "disagree": 0}, "mean_difference": 0.205, "mean_absolute_difference_as_percent_of_the_mean_size": 15.8, "mean_absolute_difference_in_changes_between_members_as_percent_of_their_mean_size": 8.3}, "r²SCAN+rVV10 against RPA+rSE": {"on_each_member's_sign": {"agree": 2, "disagree": 0}, "on_each_pair's_order": {"agree": 1, "disagree": 0}, "mean_difference": 0.0, "mean_absolute_difference_as_percent_of_the_mean_size": 1.5, "mean_absolute_difference_in_changes_between_members_as_percent_of_their_mean_size": 11.1}, "rev-vdW-DF2 against RPA+rSE": {"on_each_member's_sign": {"agree": 2, "disagree": 0}, "on_each_pair's_order": {"agree": 1, "disagree": 0}, "mean_difference": 0.14, "mean_absolute_difference_as_percent_of_the_mean_size": 10.8, "mean_absolute_difference_in_changes_between_members_as_percent_of_their_mean_size": 0.0}, "RPBE-D3 against RPA+rSE": {"on_each_member's_sign": {"agree": 2, "disagree": 0}, "on_each_pair's_order": {"agree": 1, "disagree": 0}, "mean_difference": 0.23, "mean_absolute_difference_as_percent_of_the_mean_size": 17.7, "mean_absolute_difference_in_changes_between_members_as_percent_of_their_mean_size": 33.3}, "HSE06-D3 against RPA+rSE": {"on_each_member's_sign": {"agree": 2, "disagree": 0}, "on_each_pair's_order": {"agree": 1, "disagree": 0}, "mean_difference": -0.05, "mean_absolute_difference_as_percent_of_the_mean_size": 3.8, "mean_absolute_difference_in_changes_between_members_as_percent_of_their_mean_size": 16.7}, "ωB97M-V against RPA+rSE": {"on_each_member's_sign": {"agree": 2, "disagree": 0}, "on_each_pair's_order": {"agree": 1, "disagree": 0}, "mean_difference": 0.005, "mean_absolute_difference_as_percent_of_the_mean_size": 2.7, "mean_absolute_difference_in_changes_between_members_as_percent_of_their_mean_size": 19.4}}}]}